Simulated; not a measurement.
{"material": "P-3m1 La₂O₃(0001) on P4mm BaTiO₃(100)", "family": "junctions of semiconductors and insulators", "design": {"substrate": "BaTiO3", "film": "La2O3", "fit": 1}, "method": "One abrupt interface between two stoichiometric slabs in vacuum, at 0 K, with the film strained to the substrate. Indices are on the axes of each space group's standard setting. Each crystal was relaxed beforehand in r²SCAN+rVV10 in VASP. The learned potential PET-MAD ranked its faces and endings, and with D3 chose the arrangement, and but for magnetic metals and some other magnets set the film's thinning and inner displacements and each slab's far face, which DFT holds as they are. r²SCAN+rVV10 in our DFT code (PAW, 480 eV, dipole correction) relaxed up to 6 Å on each side of the interface, and the same atoms of each slab alone, for up to three pairs of endings. The values are those of the pair with the highest work of separation less the cost of its two cuts, which is the potential's less what the bare slabs gain in DFT. Band edges are those of the unstrained bulk crystals in HSE06, plus any spin–orbit shift from r²SCAN in VASP, lined up by the atoms' potentials in each slab's middle, and followed to the interface along any field there.", "check_against_measurements": {"summary": "The valence offsets were compared with published measurements on 103 pairs, whatever face was measured, and the conduction offsets on 40, many of them derived from measured gaps. They were 0.91 and 0.93 eV off (root mean square). Half of the valence offsets were within 0.38 eV, but 19 missed by over 1 eV, and the worst by 3.9 eV. Sorted afterwards, those with a face that is said to be made neutral by a partly filled plane, or with a warning of a field, did no better than predicting no change, and those with a gap of over 6 eV were about 1.2 eV off. The work and the dipole are unchecked. About a fifth of the library was added after this comparison: most of its magnets, ordered alloys and semimetals, every crystal of over 24 atoms, and those with Pr, Nd or a noble gas.", "properties": {"valence offset": {"bar": "missed, with a mean error in a change of 0.92 eV, against a bar of 0.35 and 1.76 for predicting no change", "least_change_taken_as_resolved": "0.95 eV"}, "conduction offset": {"bar": "missed, with a mean error in a change of 0.70 eV, against a bar of 0.35 and 1.42 for predicting no change", "least_change_taken_as_resolved": "0.95 eV"}}}, "warnings": ["Nothing tests how far the two crystals would react in time, or whether this interface could be grown. Other faces, endings or oxygen contents can give very different values."], "caution": "Some of these results are doubtful; see the notes after them.", "substrate": {"formula": "BaTiO3", "space_group": "P4mm", "lattice_lengths_A": [3.976, 3.976, 4.038], "face": "(100)", "cells_in_the_ending": 1, "outer_planes_before_relaxing": "TiO₂, BaO at 2.0 Å", "on_the_relaxed_bare_face": "each element's outermost atom lies at a depth of 0.0 Å for O, 0.1 Å for Ti and 1.9 Å for Ba", "hse06_gap_eV": 3.28, "r2scan_rvv10_gap_without_spin_orbit_coupling_eV": 2.21, "spin_orbit_coupling_included": true, "bare_ionisation_energy_eV": 7.45, "bare_electron_affinity_eV": 4.17}, "film": {"formula": "La2O3", "space_group": "P-3m1", "lattice_lengths_A": [3.924, 3.924, 6.077], "face": "(0001)", "cells_in_the_ending": 1, "outer_planes_before_relaxing": "O, La at 0.7 Å, O at 2.1 Å", "on_the_relaxed_bare_face": "each element's outermost atom lies at a depth of 0.0 Å for O and 0.6 Å for La", "note": "The lattice lengths are the unstrained crystal's, and the bare levels the strained film's.", "hse06_gap_eV": 5.27, "r2scan_rvv10_gap_without_spin_orbit_coupling_eV": 4.18, "spin_orbit_coupling_included": true, "bare_ionisation_energy_eV": 6.37, "bare_electron_affinity_eV": 1.09}, "fit": "6 cells of La₂O₃(0001) on 5 of BaTiO₃(100), with [11-20] along [010], in 80.3 Å² and 215 atoms; the film is strained by +1.3% and −1.0% in the plane and +0.0% along its normal", "values": {"valence_offset_eV": 0.18, "conduction_offset_eV": 2.17, "work_of_separation_J_per_m2": 1.55, "shortest_distance_across_A": 1.81, "interface_dipole_eV": -0.9, "alignment": "staggered (type II), with the lower conduction edge in BaTiO₃ and the higher valence edge in La₂O₃"}, "standard_errors": {}, "definitions": {"valence_offset_eV": "The film's valence edge less the substrate's.", "conduction_offset_eV": "The film's conduction edge less the substrate's.", "work_of_separation_J_per_m2": "The energy to part the interface into two relaxed slabs, with the film still strained.", "shortest_distance_across_A": "The shortest distance between an atom of the substrate and one of the film.", "interface_dipole_eV": "How far joining raises the film's levels against the substrate's, from where a common vacuum level puts them."}, "search": ["the learned potential PET-MAD, with D3's dispersion, relaxed 32 placings of 2 pairs of endings, and has a work of separation of 1.73 J/m² for this one", "BaTiO₃ ends, before relaxing and in one cell of its face, in TiO₂, BaO at 2.0 Å", "La₂O₃ ends, before relaxing and in one cell of its face, in O, La at 0.7 Å, O at 2.1 Å"], "other_endings": ["in the same DFT with BaTiO₃ ending in BaO, TiO₂ at 2.0 Å, which ranks 1.02 J/m² behind: valence offset −1.10 eV, conduction offset +0.89 eV, dipole +1.44 eV and work of separation 0.53 J/m², with a bare ionisation energy of 3.83 eV for BaTiO₃ and La–O nearest across (its joined cell's furthest atom, of La, moved 0.67 Å)"], "bonding": "shortest distance across 1.81 Å (O–Ti, the film's atom first); contacts within 1.17 times their covalent radii and 0.7 Å of both atoms' shortest: O–Ti 5.0 per nm² at 1.81–1.93 Å, La–O 11.2 per nm² at 2.31–3.05 Å", "structure": {"cell_A": [[3.976, 0.0, 0.0], [0.0, 20.19, 0.0], [0.0, 0.0, 50.4]], "symbols": "Ba O Ti O O Ba O Ti O O Ba O Ti O O Ba O Ti O O Ba O Ti O O Ba O Ti O O Ba O Ti O O Ba O Ti O O Ba O Ti O O Ba O Ti O O Ba O Ti O O Ba O Ti O O Ba O Ti O O Ba O Ti O O Ba O Ti O O Ba O Ti O O Ba O Ti O O Ba O Ti O O Ba O Ti O O Ba O Ti O O Ba O Ti O O Ba O Ti O O Ba O Ti O O Ba O Ti O O Ba O Ti O O O La O La O O La O La O O La O La O O La O La O O La O La O O La O La O O La O La O O La O La O O La O La O O La O La O O La O La O O La O La O O La O La O O La O La O O La O La O O La O La O O La O La O O La O La O", "substrate_atoms": 125, "positions_from_the_learned_potential_A": [[0.01, 0.02, 7.04], [1.98, 1.97, 6.99], [2.0, 2.07, 8.88], [1.99, 3.97, 8.89], [3.97, 1.98, 8.9], [0.0, 0.01, 10.94], [1.99, 1.97, 10.93], [1.99, 2.09, 12.9], [1.99, 3.95, 12.9], [0.0, 1.97, 12.9], [0.0, 0.01, 14.89], [1.99, 1.97, 14.89], [1.99, 2.09, 16.88], [1.99, 3.95, 16.88], [0.0, 1.97, 16.88], [0.0, 0.01, 18.87], [1.99, 1.97, 18.87], [1.94, 2.11, 20.83], [2.0, 3.99, 20.84], [0.03, 2.0, 20.82], [0.01, 0.03, 22.78], [1.99, 1.98, 22.76], [1.94, 1.9, 24.81], [1.99, 3.97, 24.71], [3.97, 2.03, 24.79], [0.01, 4.06, 7.04], [1.98, 6.01, 6.99], [2.0, 6.11, 8.88], [1.99, 8.01, 8.89], [3.97, 6.02, 8.9], [0.0, 4.05, 10.94], [1.99, 6.01, 10.93], [1.99, 6.13, 12.9], [1.99, 7.99, 12.9], [0.0, 6.01, 12.9], [0.0, 4.05, 14.89], [1.99, 6.01, 14.89], [1.99, 6.13, 16.88], [1.99, 7.99, 16.88], [0.0, 6.01, 16.88], [0.0, 4.05, 18.87], [1.99, 6.01, 18.87], [1.92, 6.11, 20.82], [2.0, 7.98, 20.88], [0.04, 6.01, 20.87], [3.96, 4.0, 22.81], [1.99, 6.05, 22.91], [1.96, 5.87, 24.88], [2.0, 7.96, 25.16], [0.01, 5.89, 25.03], [0.01, 8.1, 7.04], [1.98, 10.04, 6.99], [2.0, 10.15, 8.88], [1.99, 12.04, 8.89], [3.97, 10.06, 8.9], [0.0, 8.09, 10.94], [1.99, 10.05, 10.93], [1.99, 10.16, 12.9], [1.99, 12.03, 12.9], [0.0, 10.05, 12.9], [0.0, 8.09, 14.89], [1.99, 10.05, 14.89], [1.99, 10.16, 16.88], [1.99, 12.03, 16.88], [0.0, 10.05, 16.88], [0.0, 8.09, 18.87], [1.99, 10.05, 18.87], [1.91, 10.14, 20.86], [1.99, 12.01, 20.9], [0.05, 10.02, 20.88], [3.94, 7.97, 22.89], [2.02, 10.07, 22.88], [1.87, 9.8, 24.81], [2.05, 11.08, 26.16], [0.07, 9.95, 24.66], [0.01, 12.13, 7.04], [1.98, 14.08, 6.99], [2.0, 14.19, 8.88], [1.99, 16.08, 8.89], [3.97, 14.09, 8.9], [0.0, 12.13, 10.94], [1.99, 14.09, 10.93], [1.99, 14.2, 12.9], [1.99, 16.07, 12.9], [0.0, 14.09, 12.9], [0.0, 12.13, 14.89], [1.99, 14.09, 14.89], [1.99, 14.2, 16.88], [1.99, 16.07, 16.88], [0.0, 14.09, 16.88], [0.0, 12.13, 18.87], [1.99, 14.09, 18.87], [2.05, 14.19, 20.84], [1.99, 16.04, 20.88], [3.94, 14.07, 20.88], [3.96, 12.07, 22.88], [1.95, 14.06, 22.88], [2.09, 14.45, 24.77], [2.0, 16.25, 24.93], [3.92, 14.04, 24.77], [0.01, 16.17, 7.04], [1.98, 18.12, 6.99], [2.0, 18.23, 8.88], [1.99, 20.12, 8.89], [3.97, 18.13, 8.9], [0.0, 16.17, 10.94], [1.99, 18.12, 10.93], [1.99, 18.24, 12.9], [1.99, 20.1, 12.9], [0.0, 18.13, 12.9], [0.0, 16.16, 14.89], [1.99, 18.13, 14.89], [1.99, 18.24, 16.88], [1.99, 20.1, 16.88], [0.0, 18.13, 16.88], [0.0, 16.16, 18.87], [1.99, 18.13, 18.87], [1.96, 18.27, 20.82], [2.0, 20.1, 20.82], [0.03, 18.12, 20.84], [0.04, 16.25, 22.81], [2.01, 18.14, 22.81], [2.14, 18.32, 24.82], [1.99, 0.04, 24.71], [3.96, 18.29, 24.81], [2.05, 9.8, 43.41], [0.06, 8.7, 42.78], [2.05, 7.52, 41.25], [2.04, 9.74, 39.76], [0.06, 8.64, 39.09], [2.05, 9.73, 37.32], [0.06, 8.63, 36.66], [2.05, 7.5, 35.18], [2.05, 9.72, 33.68], [0.06, 8.62, 33.03], [2.03, 9.68, 31.05], [0.05, 8.46, 30.63], [2.03, 7.34, 29.14], [2.03, 9.91, 28.14], [0.04, 8.87, 27.8], [0.06, 13.16, 43.41], [2.05, 12.06, 42.78], [0.06, 10.89, 41.25], [0.06, 13.1, 39.76], [2.05, 12.0, 39.09], [0.06, 13.09, 37.32], [2.05, 12.0, 36.66], [0.06, 10.86, 35.18], [0.06, 13.08, 33.68], [2.05, 11.99, 33.03], [0.04, 13.11, 31.4], [2.02, 12.13, 30.64], [0.03, 11.35, 28.98], [3.93, 13.09, 27.35], [1.93, 13.98, 26.52], [2.05, 16.53, 43.41], [0.06, 15.43, 42.78], [2.05, 14.25, 41.25], [2.04, 16.47, 39.76], [0.06, 15.37, 39.09], [2.05, 16.46, 37.32], [0.06, 15.36, 36.66], [2.05, 14.22, 35.18], [2.05, 16.45, 33.68], [0.06, 15.35, 33.03], [2.05, 16.47, 31.11], [0.05, 15.24, 30.52], [2.0, 14.01, 29.35], [1.94, 16.31, 27.64], [3.94, 15.35, 27.95], [0.06, 19.89, 43.41], [2.05, 18.79, 42.78], [0.06, 17.62, 41.25], [0.06, 19.83, 39.76], [2.05, 18.73, 39.09], [0.06, 19.82, 37.32], [2.05, 18.73, 36.66], [0.06, 17.59, 35.18], [0.06, 19.81, 33.68], [2.05, 18.72, 33.03], [0.14, 19.88, 31.31], [2.12, 18.77, 30.56], [0.17, 18.04, 28.89], [0.0, 19.7, 27.43], [2.04, 18.49, 26.7], [2.05, 3.07, 43.41], [0.06, 1.97, 42.78], [2.05, 0.79, 41.25], [2.04, 3.01, 39.76], [0.06, 1.91, 39.09], [2.05, 3.0, 37.32], [0.06, 1.9, 36.66], [2.05, 0.77, 35.18], [2.05, 2.99, 33.68], [0.06, 1.89, 33.03], [2.03, 2.93, 31.19], [3.97, 1.85, 30.53], [2.47, 0.44, 29.02], [3.92, 3.64, 26.7], [1.94, 2.21, 26.66], [0.06, 6.43, 43.41], [2.05, 5.33, 42.78], [0.06, 4.16, 41.25], [0.06, 6.37, 39.76], [2.05, 5.27, 39.09], [0.06, 6.36, 37.32], [2.05, 5.27, 36.66], [0.06, 4.13, 35.18], [0.06, 6.35, 33.68], [2.05, 5.26, 33.03], [0.04, 6.3, 31.28], [2.03, 5.19, 30.46], [0.01, 4.37, 28.94], [0.01, 6.73, 27.53], [2.0, 5.51, 26.8]], "relaxed_positions_A": [[0.01, 0.02, 7.04], [1.98, 1.97, 6.99], [2.0, 2.07, 8.88], [1.99, 3.97, 8.89], [3.97, 1.98, 8.9], [0.0, 0.01, 10.94], [1.99, 1.97, 10.93], [1.99, 2.09, 12.9], [1.99, 3.95, 12.9], [0.0, 1.97, 12.9], [0.0, 0.01, 14.89], [1.99, 1.97, 14.89], [1.99, 2.09, 16.88], [1.99, 3.95, 16.88], [0.0, 1.97, 16.88], [0.0, 0.01, 18.87], [1.99, 1.97, 18.87], [1.94, 2.11, 20.85], [2.0, 3.99, 20.84], [0.03, 2.0, 20.82], [0.01, 0.03, 22.8], [1.99, 1.99, 22.76], [1.94, 1.9, 24.83], [1.99, 3.98, 24.71], [3.97, 2.03, 24.81], [0.01, 4.06, 7.04], [1.98, 6.01, 6.99], [2.0, 6.11, 8.88], [1.99, 8.01, 8.89], [3.97, 6.02, 8.9], [0.0, 4.05, 10.94], [1.99, 6.01, 10.93], [1.99, 6.13, 12.9], [1.99, 7.99, 12.9], [0.0, 6.01, 12.9], [0.0, 4.05, 14.89], [1.99, 6.01, 14.89], [1.99, 6.13, 16.88], [1.99, 7.99, 16.88], [0.0, 6.01, 16.88], [0.0, 4.05, 18.87], [1.99, 6.01, 18.87], [1.92, 6.11, 20.85], [2.0, 7.98, 20.88], [0.04, 6.01, 20.87], [3.96, 4.0, 22.82], [1.99, 6.04, 22.9], [1.95, 5.87, 24.9], [1.99, 7.95, 25.13], [0.01, 5.89, 25.04], [0.01, 8.1, 7.04], [1.98, 10.04, 6.99], [2.0, 10.15, 8.88], [1.99, 12.04, 8.89], [3.97, 10.06, 8.9], [0.0, 8.09, 10.94], [1.99, 10.05, 10.93], [1.99, 10.16, 12.9], [1.99, 12.03, 12.9], [0.0, 10.05, 12.9], [0.0, 8.09, 14.89], [1.99, 10.05, 14.89], [1.99, 10.16, 16.88], [1.99, 12.03, 16.88], [0.0, 10.05, 16.88], [0.0, 8.09, 18.87], [1.99, 10.05, 18.87], [1.92, 10.14, 20.88], [1.99, 12.01, 20.89], [0.04, 10.03, 20.87], [3.94, 7.98, 22.9], [2.02, 10.07, 22.87], [1.86, 9.81, 24.82], [2.04, 11.08, 26.17], [0.06, 9.96, 24.64], [0.01, 12.13, 7.04], [1.98, 14.08, 6.99], [2.0, 14.19, 8.88], [1.99, 16.08, 8.89], [3.97, 14.09, 8.9], [0.0, 12.13, 10.94], [1.99, 14.09, 10.93], [1.99, 14.2, 12.9], [1.99, 16.07, 12.9], [0.0, 14.09, 12.9], [0.0, 12.13, 14.89], [1.99, 14.09, 14.89], [1.99, 14.2, 16.88], [1.99, 16.07, 16.88], [0.0, 14.09, 16.88], [0.0, 12.13, 18.87], [1.99, 14.09, 18.87], [2.05, 14.2, 20.86], [1.99, 16.04, 20.88], [3.94, 14.08, 20.87], [3.96, 12.08, 22.88], [1.95, 14.06, 22.87], [2.09, 14.46, 24.79], [2.01, 16.26, 24.95], [3.92, 14.05, 24.77], [0.01, 16.17, 7.04], [1.98, 18.12, 6.99], [2.0, 18.23, 8.88], [1.99, 20.12, 8.89], [3.97, 18.13, 8.9], [0.0, 16.17, 10.94], [1.99, 18.12, 10.93], [1.99, 18.24, 12.9], [1.99, 20.1, 12.9], [0.0, 18.13, 12.9], [0.0, 16.16, 14.89], [1.99, 18.13, 14.89], [1.99, 18.24, 16.88], [1.99, 20.1, 16.88], [0.0, 18.13, 16.88], [0.0, 16.16, 18.87], [1.99, 18.13, 18.87], [1.98, 18.27, 20.85], [2.0, 20.11, 20.83], [0.02, 18.13, 20.84], [0.04, 16.26, 22.83], [2.0, 18.15, 22.8], [2.15, 18.33, 24.86], [1.99, 0.05, 24.71], [3.96, 18.3, 24.82], [2.04, 9.79, 43.43], [0.05, 8.69, 42.81], [2.04, 7.52, 41.28], [2.04, 9.73, 39.78], [0.05, 8.63, 39.11], [2.04, 9.72, 37.35], [0.05, 8.63, 36.69], [2.04, 7.49, 35.2], [2.04, 9.71, 33.71], [0.05, 8.62, 33.05], [2.03, 9.67, 31.1], [0.04, 8.49, 30.66], [2.03, 7.38, 29.13], [2.03, 9.89, 28.14], [0.04, 8.88, 27.69], [0.05, 13.16, 43.43], [2.04, 12.06, 42.81], [0.05, 10.88, 41.28], [0.05, 13.1, 39.78], [2.04, 12.0, 39.11], [0.05, 13.09, 37.35], [2.04, 11.99, 36.69], [0.05, 10.85, 35.2], [0.05, 13.08, 33.71], [2.04, 11.98, 33.05], [0.03, 13.11, 31.4], [2.02, 12.11, 30.67], [0.02, 11.3, 29.02], [3.93, 13.09, 27.41], [1.93, 13.98, 26.52], [2.04, 16.52, 43.43], [0.05, 15.42, 42.81], [2.04, 14.25, 41.28], [2.04, 16.46, 39.78], [0.05, 15.36, 39.11], [2.04, 16.45, 37.35], [0.05, 15.36, 36.69], [2.04, 14.22, 35.2], [2.04, 16.44, 33.71], [0.05, 15.35, 33.05], [2.04, 16.44, 31.09], [0.04, 15.24, 30.54], [1.99, 13.96, 29.31], [1.94, 16.31, 27.67], [3.94, 15.35, 27.97], [0.05, 19.89, 43.43], [2.04, 18.79, 42.81], [0.05, 17.61, 41.28], [0.05, 19.83, 39.78], [2.04, 18.73, 39.11], [0.05, 19.82, 37.35], [2.04, 18.72, 36.69], [0.05, 17.58, 35.2], [0.05, 19.81, 33.71], [2.04, 18.71, 33.05], [0.1, 19.88, 31.31], [2.09, 18.75, 30.58], [0.13, 18.01, 28.92], [0.03, 19.74, 27.51], [2.03, 18.51, 26.72], [2.04, 3.06, 43.43], [0.05, 1.96, 42.81], [2.04, 0.79, 41.28], [2.04, 3.0, 39.78], [0.05, 1.9, 39.11], [2.04, 2.99, 37.35], [0.05, 1.9, 36.69], [2.04, 0.76, 35.2], [2.04, 2.98, 33.71], [0.05, 1.89, 33.05], [2.03, 2.92, 31.2], [3.99, 1.85, 30.56], [2.32, 0.41, 29.0], [3.93, 3.64, 26.72], [1.94, 2.2, 26.67], [0.05, 6.43, 43.43], [2.04, 5.33, 42.81], [0.05, 4.15, 41.28], [0.05, 6.37, 39.78], [2.04, 5.27, 39.11], [0.05, 6.36, 37.35], [2.04, 5.26, 36.69], [0.05, 4.12, 35.2], [0.05, 6.35, 33.71], [2.04, 5.25, 33.05], [0.04, 6.31, 31.27], [2.02, 5.18, 30.48], [0.01, 4.32, 28.97], [0.01, 6.74, 27.55], [2.0, 5.51, 26.81]], "largest_force_eV_per_A": 0.068}, "notes_on_the_results": {"warnings": ["The joined cell has rearranged, moving an atom of O in BaTiO₃ by 1.6 Å and an atom of La in La₂O₃ by 2.2 Å, and another search could end elsewhere."]}, "run_times": ["structure search with the learned potential PET-MAD and D3 (215 atoms): 580 s on 16 vCPUs (AMD EPYC).", "r²SCAN+rVV10 potentials and edges of a bulk crystal in our DFT code, 2 runs (5 atoms): 6 to 7 s each on 16 vCPUs (AMD EPYC, Intel Xeon).", "HSE06 band edges of a bulk crystal in our DFT code, 2 runs (5 atoms): 7 to 14 s each on 16 vCPUs (AMD EPYC, Intel Xeon).", "r²SCAN+rVV10 relaxation of a slab in our DFT code, 5 runs (90 to 215 atoms): 91 to 3,811 s each on 16 vCPUs (AMD EPYC, Intel Xeon).", "r²SCAN+rVV10 single point of a slab in our DFT code, 5 runs (90 to 215 atoms): 97 to 407 s each on 16 vCPUs (AMD EPYC, Intel Xeon)."]}